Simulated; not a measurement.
{"material": "Pnnm RuP₂(010) on C2/m As₂Te₃(001)", "family": "junctions of semiconductors and insulators", "design": {"substrate": "As2Te3", "film": "RuP2", "fit": 1}, "method": "One abrupt interface between two stoichiometric slabs in vacuum, at 0 K, with the film strained to the substrate. Indices are on the axes of each space group's standard setting. Each crystal was relaxed beforehand in r²SCAN+rVV10 in VASP. The learned potential PET-MAD ranked its faces and endings, and with D3 chose the arrangement, and but for magnetic metals and some other magnets set the film's thinning and inner displacements and each slab's far face, which DFT holds as they are. r²SCAN+rVV10 in our DFT code (PAW, 480 eV, dipole correction) relaxed up to 6 Å on each side of the interface, and the same atoms of each slab alone, for up to three pairs of endings. The values are those of the pair with the highest work of separation less the cost of its two cuts, which is the potential's less what the bare slabs gain in DFT. Band edges are those of the unstrained bulk crystals in HSE06, plus any spin–orbit shift from r²SCAN in VASP, lined up by the atoms' potentials in each slab's middle, and followed to the interface along any field there.", "check_against_measurements": {"summary": "The valence offsets were compared with published measurements on 103 pairs, whatever face was measured, and the conduction offsets on 40, many of them derived from measured gaps. They were 0.91 and 0.93 eV off (root mean square). Half of the valence offsets were within 0.38 eV, but 19 missed by over 1 eV, and the worst by 3.9 eV. Sorted afterwards, those with a face that is said to be made neutral by a partly filled plane, or with a warning of a field, did no better than predicting no change, and those with a gap of over 6 eV were about 1.2 eV off. The work and the dipole are unchecked. About a fifth of the library was added after this comparison: most of its magnets, ordered alloys and semimetals, every crystal of over 24 atoms, and those with Pr, Nd or a noble gas.", "properties": {"valence offset": {"bar": "missed, with a mean error in a change of 0.92 eV, against a bar of 0.35 and 1.76 for predicting no change", "least_change_taken_as_resolved": "0.95 eV"}, "conduction offset": {"bar": "missed, with a mean error in a change of 0.70 eV, against a bar of 0.35 and 1.42 for predicting no change", "least_change_taken_as_resolved": "0.95 eV"}}}, "known_limit": "Our DFT code often warns that a k-mesh, which is shifted off Γ, lacks the crystal's symmetry. For 107 bulk crystals with that warning, the HSE06 gaps were within 0.1 eV of VASP's. Its effect on the slabs is untested.", "warnings": ["Spin–orbit coupling may close or invert As₂Te₃'s gap, which these edges don't allow for, so they may be out by a few tenths of an eV.", "Nothing tests how far the two crystals would react in time, or whether this interface could be grown. Other faces, endings or oxygen contents can give very different values."], "caution": "Some of these results are doubtful; see the notes after them.", "substrate": {"formula": "As2Te3", "space_group": "C2/m", "lattice_lengths_A": [14.653, 4.022, 10.022], "face": "(001)", "cells_in_the_ending": 1, "outer_planes_before_relaxing": "As, Te at 1.0 Å, Te at 1.5 Å, As at 3.0 Å", "on_the_relaxed_bare_face": "each element's outermost atom lies at a depth of 0.0 Å for As and 0.8 Å for Te", "hse06_gap_eV": 0.67, "r2scan_rvv10_gap_without_spin_orbit_coupling_eV": 0.57, "spin_orbit_coupling_included": true, "bare_ionisation_energy_eV": 4.89, "bare_electron_affinity_eV": 4.22}, "film": {"formula": "RuP2", "space_group": "Pnnm", "lattice_lengths_A": [5.105, 5.891, 2.889], "face": "(010)", "cells_in_the_ending": 1, "outer_planes_before_relaxing": "P, Ru at 0.7 Å, P at 1.5 Å, P at 2.9 Å", "on_the_relaxed_bare_face": "each element's outermost atom lies at a depth of 0.0 Å for P and 0.9 Å for Ru", "note": "The lattice lengths are the unstrained crystal's, and the bare levels the strained film's.", "hse06_gap_eV": 1.05, "r2scan_rvv10_gap_without_spin_orbit_coupling_eV": 0.61, "spin_orbit_coupling_included": true, "bare_ionisation_energy_eV": 6.21, "bare_electron_affinity_eV": 5.16}, "fit": "6 cells of RuP₂(010) on 3 of As₂Te₃(001), with [102] along [1-10], in 88.4 Å² and 234 atoms; the film is strained by +3.8% and −3.7% in the plane and −0.5% along its normal", "values": {"valence_offset_eV": -0.7, "conduction_offset_eV": -0.32, "work_of_separation_J_per_m2": 0.76, "shortest_distance_across_A": 2.37, "interface_dipole_eV": 0.62, "alignment": "staggered (type II), with the lower conduction edge in RuP₂ and the higher valence edge in As₂Te₃"}, "standard_errors": {}, "definitions": {"valence_offset_eV": "The film's valence edge less the substrate's.", "conduction_offset_eV": "The film's conduction edge less the substrate's.", "work_of_separation_J_per_m2": "The energy to part the interface into two relaxed slabs, with the film still strained.", "shortest_distance_across_A": "The shortest distance between an atom of the substrate and one of the film.", "interface_dipole_eV": "How far joining raises the film's levels against the substrate's, from where a common vacuum level puts them."}, "search": ["the learned potential PET-MAD, with D3's dispersion, relaxed 32 placings, and has a work of separation of 1.00 J/m² for this one", "As₂Te₃ ends, before relaxing and in one cell of its face, in As, Te at 1.0 Å, Te at 1.5 Å, As at 3.0 Å", "RuP₂ ends, before relaxing and in one cell of its face, in P, Ru at 0.7 Å, P at 1.5 Å, P at 2.9 Å"], "other_endings": [], "bonding": "shortest distance across 2.37 Å (P–As, the film's atom first); contacts within 1.17 times their covalent radii and 0.7 Å of both atoms' shortest: P–As 3.4 per nm² at 2.37–2.44 Å, Ru–As 2.3 per nm² at 2.53–2.76 Å, P–Te 1.1 per nm² at 2.54 Å, Ru–Te 3.4 per nm² at 2.72–2.93 Å", "structure": {"cell_A": [[2.011, 7.327, 0.0], [-12.065, 0.0, 0.0], [0.0, 0.0, 67.2]], "symbols": "As Te Te As Te Te As Te Te As As Te Te As Te Te As Te Te As As Te Te As Te Te As Te Te As As Te Te As Te Te As Te Te As As Te Te As Te Te As Te Te As As Te Te As Te Te As Te Te As As Te Te As Te Te As Te Te As As Te Te As Te Te As Te Te As As Te Te As Te Te As Te Te As P Ru P P Ru P P Ru P P Ru P P Ru P P Ru P P Ru P P Ru P P Ru P P Ru P P Ru P P Ru P P Ru P P Ru P P Ru P P Ru P P Ru P P Ru P P Ru P P Ru P P Ru P P Ru P P Ru P P Ru P P Ru P P Ru P P Ru P P Ru P P Ru P P Ru P P Ru P P Ru P P Ru P P Ru P P Ru P P Ru P P Ru P P Ru P P Ru P P Ru P P Ru P P Ru P P Ru P P Ru P P Ru P P Ru P P Ru P P Ru P", "substrate_atoms": 90, "positions_from_the_learned_potential_A": [[-6.02, 6.98, 7.61], [-8.04, 2.1, 8.45], [-8.03, 5.91, 9.04], [-6.04, 1.3, 10.42], [-6.03, 3.81, 11.52], [-8.04, 0.3, 12.17], [-8.04, 2.82, 13.27], [-8.04, 5.44, 14.73], [-6.03, 1.92, 15.2], [-6.03, 4.35, 16.23], [-8.04, 0.54, 17.48], [-8.04, 2.98, 18.51], [-8.04, 6.78, 18.98], [-6.03, 2.07, 20.44], [-6.03, 4.61, 21.52], [-8.04, 1.1, 22.17], [-8.04, 3.63, 23.26], [-8.04, 6.25, 24.72], [-6.03, 2.73, 25.19], [-6.03, 5.16, 26.22], [-8.04, 1.35, 27.47], [-8.04, 3.79, 28.5], [-6.03, 0.26, 28.97], [-6.03, 2.88, 30.43], [-6.11, 5.47, 31.31], [-8.1, 1.8, 32.06], [-7.91, 4.32, 33.51], [-8.02, 6.94, 34.64], [-5.61, 3.37, 35.28], [-5.87, 6.76, 36.43], [-2.0, 6.98, 7.61], [-4.02, 2.1, 8.45], [-4.01, 5.91, 9.04], [-2.01, 1.3, 10.42], [-2.01, 3.81, 11.52], [-4.02, 0.3, 12.17], [-4.02, 2.82, 13.27], [-4.02, 5.44, 14.73], [-2.01, 1.92, 15.2], [-2.01, 4.35, 16.23], [-4.02, 0.54, 17.48], [-4.02, 2.98, 18.51], [-4.02, 6.78, 18.98], [-2.01, 2.07, 20.44], [-2.01, 4.61, 21.52], [-4.02, 1.1, 22.17], [-4.02, 3.63, 23.26], [-4.02, 6.25, 24.72], [-2.01, 2.73, 25.19], [-2.01, 5.16, 26.22], [-4.02, 1.35, 27.47], [-4.02, 3.79, 28.5], [-2.01, 0.26, 28.97], [-2.01, 2.88, 30.43], [-1.83, 5.47, 31.53], [-3.99, 1.93, 32.11], [-4.12, 5.04, 33.01], [-6.26, 0.15, 34.04], [-2.81, 3.46, 35.74], [-1.81, 6.81, 35.88], [-10.04, 6.98, 7.61], [0.0, 2.1, 8.45], [0.01, 5.91, 9.04], [-10.06, 1.3, 10.42], [-10.05, 3.81, 11.52], [-0.0, 0.3, 12.17], [-0.0, 2.82, 13.27], [-0.0, 5.44, 14.73], [-10.05, 1.92, 15.2], [-10.05, 4.35, 16.23], [-0.0, 0.54, 17.48], [-0.0, 2.98, 18.51], [0.0, 6.78, 18.98], [-10.05, 2.07, 20.44], [-10.05, 4.61, 21.52], [-0.0, 1.1, 22.17], [-0.0, 3.63, 23.26], [-0.0, 6.25, 24.72], [-10.05, 2.73, 25.19], [-10.05, 5.16, 26.22], [-0.0, 1.35, 27.47], [-0.0, 3.79, 28.5], [-10.05, 0.26, 28.97], [-10.05, 2.88, 30.43], [-10.03, 5.33, 31.87], [-0.01, 1.92, 32.23], [-0.06, 4.37, 33.25], [-1.55, 0.81, 35.65], [-9.36, 3.21, 35.61], [-10.02, 5.78, 35.98], [-1.79, 0.75, 59.59], [-4.0, 1.14, 58.78], [-2.92, 6.4, 58.17], [-3.28, 1.5, 56.69], [-3.71, 5.99, 55.96], [-4.83, 0.71, 55.24], [-1.8, 0.71, 53.78], [-4.05, 1.11, 53.05], [-2.95, 6.38, 52.3], [-3.28, 1.5, 50.85], [-3.71, 5.99, 50.11], [-4.81, 0.72, 49.37], [-1.8, 0.71, 47.92], [-4.05, 1.11, 47.18], [-2.95, 6.38, 46.44], [-3.28, 1.5, 44.99], [-3.71, 5.99, 44.25], [-4.81, 0.72, 43.51], [-1.8, 0.72, 42.04], [-4.05, 1.1, 41.3], [-2.96, 6.36, 40.63], [-3.23, 1.51, 39.1], [-3.71, 5.98, 38.55], [-4.81, 0.64, 37.73], [-7.82, 0.75, 59.59], [-10.03, 1.14, 58.78], [-8.95, 6.4, 58.17], [-9.31, 1.5, 56.69], [-9.74, 5.99, 55.96], [-10.86, 0.71, 55.24], [-7.83, 0.71, 53.78], [-10.08, 1.11, 53.05], [-8.98, 6.38, 52.3], [-9.31, 1.5, 50.85], [-9.74, 5.99, 50.11], [-10.84, 0.72, 49.37], [-7.83, 0.71, 47.92], [-10.08, 1.11, 47.18], [-8.98, 6.38, 46.44], [-9.31, 1.5, 44.99], [-9.74, 5.99, 44.25], [-10.84, 0.72, 43.51], [-7.83, 0.72, 42.06], [-10.06, 1.12, 41.33], [-8.96, 6.4, 40.62], [-9.28, 1.57, 39.14], [-9.63, 6.07, 38.43], [-10.81, 0.85, 37.69], [-3.13, 3.19, 59.59], [-5.34, 3.58, 58.78], [-6.27, 1.52, 58.17], [-4.62, 3.94, 56.69], [-7.06, 1.11, 55.96], [-6.17, 3.16, 55.24], [-3.14, 3.16, 53.78], [-5.39, 3.55, 53.05], [-6.3, 1.5, 52.3], [-4.62, 3.94, 50.85], [-7.06, 1.1, 50.11], [-6.15, 3.16, 49.37], [-3.14, 3.16, 47.92], [-5.39, 3.55, 47.18], [-6.3, 1.5, 46.44], [-4.62, 3.94, 44.99], [-7.06, 1.1, 44.25], [-6.15, 3.16, 43.51], [-3.14, 3.15, 42.04], [-5.39, 3.53, 41.3], [-6.31, 1.49, 40.56], [-4.57, 3.89, 39.11], [-7.07, 1.05, 38.41], [-6.18, 3.09, 37.74], [-9.16, 3.19, 59.59], [0.7, 3.58, 58.78], [-0.24, 1.52, 58.17], [-10.65, 3.94, 56.69], [-1.03, 1.11, 55.96], [-0.14, 3.16, 55.24], [-9.17, 3.16, 53.78], [0.65, 3.55, 53.05], [-0.26, 1.5, 52.3], [-10.65, 3.94, 50.85], [-1.03, 1.1, 50.11], [-0.12, 3.16, 49.37], [-9.17, 3.16, 47.92], [0.65, 3.55, 47.18], [-0.26, 1.5, 46.44], [-10.65, 3.94, 44.99], [-1.03, 1.1, 44.25], [-0.12, 3.16, 43.51], [-9.17, 3.17, 42.04], [0.66, 3.56, 41.32], [-0.27, 1.52, 40.56], [-10.63, 4.0, 39.11], [-0.98, 1.15, 38.42], [-0.03, 3.21, 37.61], [-4.47, 5.63, 59.59], [-6.68, 6.02, 58.78], [-7.61, 3.96, 58.17], [-5.96, 6.39, 56.69], [-8.4, 3.55, 55.96], [-7.51, 5.6, 55.24], [-4.48, 5.6, 53.78], [-6.73, 5.99, 53.05], [-7.64, 3.94, 52.3], [-5.96, 6.38, 50.85], [-8.4, 3.54, 50.11], [-7.49, 5.6, 49.37], [-4.48, 5.6, 47.92], [-6.73, 5.99, 47.18], [-7.64, 3.94, 46.44], [-5.96, 6.38, 44.99], [-8.4, 3.54, 44.25], [-7.49, 5.6, 43.51], [-4.48, 5.57, 42.08], [-6.71, 5.99, 41.38], [-7.63, 3.94, 40.56], [-5.89, 6.38, 39.3], [-8.32, 3.6, 38.37], [-7.41, 5.68, 37.91], [-10.5, 5.63, 59.59], [-0.64, 6.02, 58.78], [-1.58, 3.96, 58.17], [0.07, 6.39, 56.69], [-2.37, 3.55, 55.96], [-1.48, 5.6, 55.24], [-10.51, 5.6, 53.78], [-0.69, 5.99, 53.05], [-1.6, 3.94, 52.3], [0.07, 6.38, 50.85], [-2.37, 3.54, 50.11], [-1.46, 5.6, 49.37], [-10.51, 5.6, 47.92], [-0.69, 5.99, 47.18], [-1.6, 3.94, 46.44], [0.07, 6.38, 44.99], [-2.37, 3.54, 44.25], [-1.46, 5.6, 43.51], [-10.51, 5.6, 42.06], [-0.67, 6.0, 41.33], [-1.59, 3.92, 40.58], [0.18, 6.44, 39.17], [-2.31, 3.59, 38.4], [-1.46, 5.66, 37.91]], "relaxed_positions_A": [[-6.02, 6.98, 7.61], [-8.04, 2.1, 8.45], [-8.03, 5.91, 9.04], [-6.04, 1.3, 10.42], [-6.03, 3.81, 11.52], [-8.04, 0.3, 12.17], [-8.04, 2.82, 13.27], [-8.04, 5.44, 14.73], [-6.03, 1.92, 15.2], [-6.03, 4.35, 16.23], [-8.04, 0.54, 17.48], [-8.04, 2.98, 18.51], [-8.04, 6.78, 18.98], [-6.03, 2.07, 20.44], [-6.03, 4.61, 21.52], [-8.04, 1.1, 22.17], [-8.04, 3.63, 23.26], [-8.04, 6.25, 24.72], [-6.03, 2.73, 25.19], [-6.03, 5.16, 26.22], [-8.04, 1.35, 27.47], [-8.04, 3.79, 28.5], [-6.03, 0.26, 28.97], [-6.03, 2.88, 30.43], [-6.13, 5.52, 31.31], [-8.09, 1.81, 32.03], [-7.89, 4.3, 33.5], [-8.03, 6.89, 34.67], [-5.66, 3.35, 35.3], [-5.9, 6.73, 36.38], [-2.0, 6.98, 7.61], [-4.02, 2.1, 8.45], [-4.01, 5.91, 9.04], [-2.01, 1.3, 10.42], [-2.01, 3.81, 11.52], [-4.02, 0.3, 12.17], [-4.02, 2.82, 13.27], [-4.02, 5.44, 14.73], [-2.01, 1.92, 15.2], [-2.01, 4.35, 16.23], [-4.02, 0.54, 17.48], [-4.02, 2.98, 18.51], [-4.02, 6.78, 18.98], [-2.01, 2.07, 20.44], [-2.01, 4.61, 21.52], [-4.02, 1.1, 22.17], [-4.02, 3.63, 23.26], [-4.02, 6.25, 24.72], [-2.01, 2.73, 25.19], [-2.01, 5.16, 26.22], [-4.02, 1.35, 27.47], [-4.02, 3.79, 28.5], [-2.01, 0.26, 28.97], [-2.01, 2.88, 30.43], [-1.84, 5.49, 31.48], [-3.98, 1.93, 32.09], [-4.12, 5.14, 33.0], [-6.17, 0.21, 34.06], [-2.83, 3.48, 35.78], [-1.76, 6.76, 35.82], [-10.04, 6.98, 7.61], [0.0, 2.1, 8.45], [0.01, 5.91, 9.04], [-10.06, 1.3, 10.42], [-10.05, 3.81, 11.52], [-0.0, 0.3, 12.17], [0.0, 2.82, 13.27], [0.0, 5.44, 14.73], [-10.05, 1.92, 15.2], [-10.05, 4.35, 16.23], [0.0, 0.54, 17.48], [0.0, 2.98, 18.51], [0.0, 6.78, 18.98], [-10.05, 2.07, 20.44], [-10.05, 4.61, 21.52], [0.0, 1.1, 22.17], [0.0, 3.63, 23.26], [0.0, 6.25, 24.72], [-10.05, 2.73, 25.19], [-10.05, 5.16, 26.22], [0.0, 1.35, 27.47], [0.0, 3.79, 28.5], [-10.05, 0.26, 28.97], [-10.05, 2.88, 30.43], [-10.01, 5.33, 31.86], [-0.01, 1.94, 32.22], [-0.05, 4.38, 33.22], [-1.51, 0.87, 35.7], [-9.3, 3.17, 35.67], [-10.06, 5.72, 35.98], [-1.78, 0.76, 59.63], [-3.99, 1.14, 58.82], [-2.92, 6.41, 58.2], [-3.28, 1.51, 56.73], [-3.7, 6.0, 55.99], [-4.83, 0.72, 55.27], [-1.79, 0.72, 53.82], [-4.04, 1.11, 53.08], [-2.94, 6.39, 52.34], [-3.28, 1.5, 50.89], [-3.7, 6.0, 50.15], [-4.81, 0.72, 49.41], [-1.79, 0.72, 47.95], [-4.04, 1.11, 47.22], [-2.94, 6.39, 46.48], [-3.28, 1.5, 45.03], [-3.7, 6.0, 44.28], [-4.81, 0.72, 43.55], [-1.79, 0.73, 42.08], [-4.06, 1.1, 41.32], [-2.95, 6.37, 40.66], [-3.21, 1.49, 39.1], [-3.72, 5.99, 38.58], [-4.79, 0.6, 37.7], [-7.81, 0.76, 59.63], [-10.02, 1.14, 58.82], [-8.95, 6.41, 58.2], [-9.31, 1.51, 56.73], [-9.74, 6.0, 55.99], [-10.86, 0.72, 55.27], [-7.82, 0.72, 53.82], [-10.07, 1.11, 53.08], [-8.97, 6.39, 52.34], [-9.31, 1.5, 50.89], [-9.74, 6.0, 50.15], [-10.84, 0.72, 49.41], [-7.82, 0.72, 47.95], [-10.07, 1.11, 47.22], [-8.97, 6.39, 46.48], [-9.31, 1.5, 45.03], [-9.74, 6.0, 44.28], [-10.84, 0.72, 43.55], [-7.83, 0.73, 42.1], [-10.07, 1.13, 41.37], [-8.97, 6.4, 40.64], [-9.3, 1.54, 39.17], [-9.63, 6.05, 38.45], [-10.77, 0.81, 37.67], [-3.12, 3.2, 59.63], [-5.33, 3.59, 58.82], [-6.27, 1.53, 58.2], [-4.62, 3.95, 56.73], [-7.05, 1.12, 55.99], [-6.17, 3.16, 55.27], [-3.13, 3.17, 53.82], [-5.38, 3.56, 53.08], [-6.29, 1.51, 52.34], [-4.62, 3.95, 50.89], [-7.06, 1.11, 50.15], [-6.15, 3.17, 49.41], [-3.13, 3.17, 47.95], [-5.38, 3.56, 47.22], [-6.29, 1.51, 46.48], [-4.62, 3.95, 45.03], [-7.06, 1.11, 44.28], [-6.15, 3.17, 43.55], [-3.14, 3.15, 42.08], [-5.41, 3.53, 41.33], [-6.31, 1.49, 40.59], [-4.59, 3.91, 39.14], [-7.09, 1.05, 38.44], [-6.2, 3.11, 37.77], [-9.15, 3.2, 59.63], [0.7, 3.59, 58.82], [-0.23, 1.53, 58.2], [-10.65, 3.95, 56.73], [-1.02, 1.12, 55.99], [-0.13, 3.16, 55.27], [-9.16, 3.17, 53.82], [0.65, 3.56, 53.08], [-0.26, 1.51, 52.34], [-10.65, 3.95, 50.89], [-1.02, 1.11, 50.15], [-0.12, 3.17, 49.41], [-9.16, 3.17, 47.95], [0.65, 3.56, 47.22], [-0.26, 1.51, 46.48], [-10.65, 3.95, 45.03], [-1.02, 1.11, 44.28], [-0.12, 3.17, 43.55], [-9.17, 3.17, 42.08], [0.65, 3.56, 41.35], [-0.25, 1.52, 40.59], [-10.64, 3.99, 39.13], [-0.95, 1.16, 38.43], [-0.06, 3.24, 37.62], [-4.46, 5.64, 59.63], [-6.67, 6.03, 58.82], [-7.61, 3.97, 58.2], [-5.96, 6.39, 56.73], [-8.4, 3.56, 55.99], [-7.51, 5.61, 55.27], [-4.47, 5.61, 53.82], [-6.72, 6.0, 53.08], [-7.63, 3.95, 52.34], [-5.96, 6.39, 50.89], [-8.4, 3.55, 50.15], [-7.49, 5.61, 49.41], [-4.47, 5.61, 47.95], [-6.72, 6.0, 47.22], [-7.63, 3.95, 46.48], [-5.96, 6.39, 45.03], [-8.4, 3.55, 44.28], [-7.49, 5.61, 43.55], [-4.49, 5.57, 42.12], [-6.71, 5.99, 41.41], [-7.65, 3.95, 40.59], [-5.91, 6.37, 39.32], [-8.34, 3.58, 38.4], [-7.41, 5.69, 37.9], [-10.49, 5.64, 59.63], [-0.64, 6.03, 58.82], [-1.58, 3.97, 58.2], [0.08, 6.39, 56.73], [-2.36, 3.56, 55.99], [-1.47, 5.61, 55.27], [-10.5, 5.61, 53.82], [-0.69, 6.0, 53.08], [-1.6, 3.95, 52.34], [0.08, 6.39, 50.89], [-2.36, 3.55, 50.15], [-1.46, 5.61, 49.41], [-10.5, 5.61, 47.95], [-0.69, 6.0, 47.22], [-1.6, 3.95, 46.48], [0.08, 6.39, 45.03], [-2.36, 3.55, 44.28], [-1.46, 5.61, 43.55], [-10.51, 5.61, 42.1], [-0.67, 6.01, 41.36], [-1.59, 3.93, 40.61], [0.17, 6.46, 39.19], [-2.31, 3.59, 38.45], [-1.44, 5.67, 37.9]], "largest_force_eV_per_A": 0.05}, "notes_on_the_results": {"warnings": ["Alone, the slab of RuP₂ has states deep in its gap, as a face that isn't fully reconstructed does. Its bare levels, the dipole and the work may therefore be far from a real surface's, and so may the line-up where the crystals hardly bond.", "The joined cell has next to no gap in r²SCAN, so the offsets depend on how the states there are filled.", "The joined cell has rearranged, moving an atom of Te in As₂Te₃ by 1.6 Å, and another search could end elsewhere.", "The crystals have begun to react or mix, and the values include that. These atoms have lost at least half of their shortest bonds to their own crystal, and are bonded to the other: 1 Te of As₂Te₃ (from As to Ru)."]}, "run_times": ["structure search with the learned potential PET-MAD and D3 (234 atoms): 527 s on 16 vCPUs (AMD EPYC).", "r²SCAN+rVV10 potentials and edges of a bulk crystal in our DFT code, 2 runs (6 to 10 atoms): 6 s each on 16 vCPUs (AMD EPYC).", "HSE06 band edges of a bulk crystal in our DFT code, 2 runs (6 to 10 atoms): 5 to 19 s each on 16 vCPUs (AMD EPYC).", "r²SCAN+rVV10 relaxation of a slab in our DFT code, 3 runs (90 to 234 atoms): 152 to 1,186 s each on 16 vCPUs (AMD EPYC, Intel Xeon).", "r²SCAN+rVV10 single point of a slab in our DFT code, 3 runs (90 to 234 atoms): 92 to 675 s each on 16 vCPUs (AMD EPYC)."]}